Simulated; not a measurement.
{"material": "P4₂/mnm RuIn₃(101) on Pmc2₁ ScAlN₂(110) [wurtzite (10-10)]", "family": "junctions of semiconductors and insulators", "design": {"substrate": "ScAlN2", "film": "RuIn3", "fit": 1}, "method": "One abrupt interface between two stoichiometric slabs in vacuum, at 0 K, with the film strained to the substrate. Indices are on the axes of each space group's standard setting. Each crystal was relaxed beforehand in r²SCAN+rVV10 in VASP. The learned potential PET-MAD ranked its faces and endings, and with D3 chose the arrangement, and but for magnetic metals and some other magnets set the film's thinning and inner displacements and each slab's far face, which DFT holds as they are. r²SCAN+rVV10 in our DFT code (PAW, 480 eV, dipole correction) relaxed up to 6 Å on each side of the interface, and the same atoms of each slab alone, for up to three pairs of endings. The values are those of the pair with the highest work of separation less the cost of its two cuts, which is the potential's less what the bare slabs gain in DFT. Band edges are those of the unstrained bulk crystals in HSE06, plus any spin–orbit shift from r²SCAN in VASP, lined up by the atoms' potentials in each slab's middle, and followed to the interface along any field there.", "check_against_measurements": {"summary": "The valence offsets were compared with published measurements on 103 pairs, whatever face was measured, and the conduction offsets on 40, many of them derived from measured gaps. They were 0.91 and 0.93 eV off (root mean square). Half of the valence offsets were within 0.38 eV, but 19 missed by over 1 eV, and the worst by 3.9 eV. Sorted afterwards, those with a face that is said to be made neutral by a partly filled plane, or with a warning of a field, did no better than predicting no change, and those with a gap of over 6 eV were about 1.2 eV off. The work and the dipole are unchecked. About a fifth of the library was added after this comparison: most of its magnets, ordered alloys and semimetals, every crystal of over 24 atoms, and those with Pr, Nd or a noble gas.", "properties": {"valence offset": {"bar": "missed, with a mean error in a change of 0.92 eV, against a bar of 0.35 and 1.76 for predicting no change", "least_change_taken_as_resolved": "0.95 eV"}, "conduction offset": {"bar": "missed, with a mean error in a change of 0.70 eV, against a bar of 0.35 and 1.42 for predicting no change", "least_change_taken_as_resolved": "0.95 eV"}}}, "warnings": ["ScAlN₂ is a small ordered cell, which stands for a crystal whose mixed atoms are usually disordered. Its gap and band edges may differ from a random one's by a few tenths of an eV.", "Nothing tests how far the two crystals would react in time, or whether this interface could be grown. Other faces, endings or oxygen contents can give very different values."], "caution": "Some of these results are doubtful; see the notes after them.", "substrate": {"formula": "ScAlN2", "space_group": "Pmc2_1", "lattice_lengths_A": [3.322, 5.916, 4.934], "face": "(110)", "cells_in_the_ending": 1, "outer_planes_before_relaxing": "ScAlN₂, ScAlN₂ at 1.0 Å, ScAlN₂ at 3.0 Å", "on_the_relaxed_bare_face": "each element's outermost atom lies at a depth of 0.0 Å for Sc, 0.1 Å for N and 0.5 Å for Al", "hse06_gap_eV": 4.21, "r2scan_rvv10_gap_without_spin_orbit_coupling_eV": 3.37, "spin_orbit_coupling_included": false, "bare_ionisation_energy_eV": 5.17, "bare_electron_affinity_eV": 0.96}, "film": {"formula": "RuIn3", "space_group": "P4_2/mnm", "lattice_lengths_A": [7.008, 7.008, 7.279], "face": "(101)", "cells_in_the_ending": 1, "outer_planes_before_relaxing": "In, In₂ at 0.5 Å, Ru₂ at 1.7 Å, In₂ at 2.1 Å (the cut goes through a plane of In₂, and leaves it partly filled, with In)", "on_the_relaxed_bare_face": "each element's outermost atom lies at a depth of 0.0 Å for In and 1.6 Å for Ru", "note": "The lattice lengths are the unstrained crystal's, and the bare levels the strained film's.", "hse06_gap_eV": 0.56, "r2scan_rvv10_gap_without_spin_orbit_coupling_eV": 0.38, "spin_orbit_coupling_included": true, "bare_ionisation_energy_eV": 4.56, "bare_electron_affinity_eV": 4.0}, "fit": "1 cell of RuIn₃(101) on 2 of ScAlN₂(110), with [010] along [1-10], in 66.9 Å² and 192 atoms; the film is strained by −2.3% and −3.2% in the plane and +2.3% along its normal", "values": {"valence_offset_eV": 2.08, "conduction_offset_eV": -1.57, "work_of_separation_J_per_m2": 1.67, "shortest_distance_across_A": 2.14, "interface_dipole_eV": 1.47, "alignment": "straddling (type I), with the lower conduction edge in RuIn₃ and the higher valence edge in RuIn₃"}, "standard_errors": {}, "definitions": {"valence_offset_eV": "The film's valence edge less the substrate's.", "conduction_offset_eV": "The film's conduction edge less the substrate's.", "work_of_separation_J_per_m2": "The energy to part the interface into two relaxed slabs, with the film still strained.", "shortest_distance_across_A": "The shortest distance between an atom of the substrate and one of the film.", "interface_dipole_eV": "How far joining raises the film's levels against the substrate's, from where a common vacuum level puts them."}, "search": ["the learned potential PET-MAD, with D3's dispersion, relaxed 96 placings of 3 pairs of endings, and has a work of separation of 1.67 J/m² for this one", "ScAlN₂ ends, before relaxing and in one cell of its face, in ScAlN₂, ScAlN₂ at 1.0 Å, ScAlN₂ at 3.0 Å", "RuIn₃ ends, before relaxing and in one cell of its face, in In, In₂ at 0.5 Å, Ru₂ at 1.7 Å, In₂ at 2.1 Å (the cut goes through a plane of In₂, and leaves it partly filled, with In)", "ScAlN₂'s indices are on its ordered cell's axes, and its (110) is the (10-10) face of its parent wurtzite"], "other_endings": ["in the same DFT with RuIn₃ ending in In, In₂ at 0.4 Å, Ru₂ at 0.8 Å, In₂ at 2.0 Å (the cut goes through a plane of In₂, and leaves it partly filled, with In), which ranks 0.18 J/m² behind: valence offset +2.00 eV, conduction offset −1.65 eV, dipole +1.24 eV and work of separation 1.55 J/m², with a bare ionisation energy of 4.41 eV for RuIn₃ and In–N nearest across (its joined cell's furthest atom, of In, moved 0.64 Å; less sure, for next to no gap in the joined cell and states deep in a bare slab's gap)", "in the same DFT with RuIn₃ ending in In, In at 0.5 Å, In at 1.1 Å, Ru₂ at 2.3 Å (the cut goes through a plane of In₂, and leaves it partly filled, with In), which ranks 0.40 J/m² behind: valence offset +2.30 eV, conduction offset −1.35 eV, dipole +1.46 eV and work of separation 1.18 J/m², with a bare ionisation energy of 4.33 eV for RuIn₃ and In–N nearest across (its joined cell's furthest atom, of In, moved 1.93 Å; less sure, for next to no gap in the joined cell, states deep in a bare slab's gap and a rearranged joined cell)"], "bonding": "shortest distance across 2.14 Å (In–N, the film's atom first); contacts within 1.17 times their covalent radii and 0.7 Å of both atoms' shortest: In–N 4.5 per nm² at 2.14–2.26 Å, In–Al 1.5 per nm² at 2.86 Å, Ru–Sc 3.0 per nm² at 2.87–3.02 Å, In–Sc 1.5 per nm² at 3.41 Å", "structure": {"cell_A": [[0.0, 6.784, 0.0], [-9.868, 0.0, 0.0], [0.0, 0.0, 60.48]], "symbols": "N Sc Al N N Al Sc N N Sc Al N N Al Sc N N Sc Al N N Al Sc N N Sc Al N N Al Sc N N Sc Al N N Al Sc N N Sc Al N N Al Sc N N Sc Al N N Al Sc N N Sc Al N N Al Sc N N Sc Al N N Al Sc N N Sc Al N N Al Sc N N Sc Al N N Al Sc N N Sc Al N N Al Sc N N Sc Al N N Al Sc N N Sc Al N N Al Sc N In In In Ru Ru In In In In In In Ru Ru In In In In In In Ru Ru In In In In In In Ru Ru In In In In In In Ru Ru In In In In In In Ru Ru In In In In In In Ru Ru In In In In In In Ru Ru In In In In In In Ru Ru In In In In In In Ru Ru In In In", "substrate_atoms": 112, "positions_from_the_learned_potential_A": [[-0.44, 4.73, 7.83], [-2.42, 4.68, 7.67], [-2.27, 1.22, 8.15], [-0.53, 1.12, 7.79], [-3.0, 6.41, 8.61], [-4.9, 6.36, 8.64], [-0.01, 2.88, 8.66], [-2.77, 2.9, 8.77], [-0.33, 6.38, 10.6], [-2.48, 6.29, 10.63], [-2.37, 2.87, 10.68], [-0.5, 2.75, 10.69], [-2.96, 1.3, 11.5], [-4.86, 1.21, 11.57], [-0.01, 4.52, 11.61], [-2.78, 4.48, 11.65], [-0.31, 1.23, 13.47], [-2.47, 1.18, 13.49], [-2.38, 4.5, 13.54], [-0.5, 4.39, 13.6], [-2.96, 2.95, 14.41], [-4.84, 2.85, 14.46], [-0.0, 6.16, 14.51], [-2.77, 6.12, 14.53], [-0.31, 2.85, 16.37], [-2.47, 2.81, 16.39], [-2.38, 6.12, 16.43], [-0.5, 6.02, 16.49], [-2.96, 4.58, 17.3], [-4.84, 4.47, 17.36], [-0.0, 1.0, 17.41], [-2.77, 0.96, 17.43], [-0.31, 4.48, 19.26], [-2.47, 4.44, 19.29], [-2.38, 0.96, 19.33], [-0.5, 0.86, 19.39], [-2.96, 6.2, 20.2], [-4.84, 6.1, 20.26], [-0.0, 2.63, 20.3], [-2.77, 2.59, 20.33], [-0.31, 6.12, 22.16], [-2.48, 6.08, 22.18], [-2.39, 2.61, 22.2], [-0.5, 2.53, 22.3], [-2.95, 1.07, 23.1], [-4.83, 0.96, 23.12], [-9.84, 4.31, 23.17], [-2.84, 4.21, 23.16], [-0.37, 0.98, 25.03], [-2.51, 1.02, 25.1], [-2.46, 4.28, 25.0], [-0.58, 4.14, 25.16], [-2.97, 2.83, 26.14], [-4.8, 2.62, 25.91], [-0.3, 5.95, 26.19], [-2.74, 5.91, 25.9], [-5.37, 4.73, 7.83], [-7.35, 4.68, 7.67], [-7.2, 1.22, 8.15], [-5.46, 1.12, 7.79], [-7.93, 6.41, 8.61], [-9.83, 6.36, 8.64], [-4.94, 2.88, 8.66], [-7.7, 2.9, 8.77], [-5.26, 6.38, 10.6], [-7.41, 6.29, 10.63], [-7.3, 2.87, 10.68], [-5.43, 2.75, 10.69], [-7.9, 1.3, 11.5], [-9.79, 1.21, 11.57], [-4.94, 4.52, 11.61], [-7.71, 4.48, 11.65], [-5.24, 1.23, 13.47], [-7.4, 1.18, 13.49], [-7.31, 4.5, 13.54], [-5.43, 4.39, 13.6], [-7.9, 2.95, 14.41], [-9.78, 2.85, 14.46], [-4.94, 6.16, 14.51], [-7.71, 6.12, 14.53], [-5.24, 2.85, 16.37], [-7.4, 2.81, 16.39], [-7.31, 6.12, 16.43], [-5.43, 6.02, 16.49], [-7.9, 4.58, 17.3], [-9.78, 4.47, 17.36], [-4.94, 1.0, 17.41], [-7.71, 0.96, 17.43], [-5.24, 4.48, 19.26], [-7.4, 4.44, 19.29], [-7.31, 0.96, 19.33], [-5.43, 0.86, 19.39], [-7.9, 6.2, 20.2], [-9.78, 6.1, 20.26], [-4.94, 2.63, 20.3], [-7.71, 2.59, 20.33], [-5.25, 6.12, 22.16], [-7.41, 6.09, 22.17], [-7.31, 2.58, 22.21], [-5.43, 2.51, 22.3], [-7.91, 1.06, 23.13], [-9.8, 0.95, 23.12], [-4.98, 4.3, 23.2], [-7.69, 4.19, 23.19], [-5.18, 0.97, 25.05], [-7.38, 0.88, 25.09], [-7.32, 4.23, 25.06], [-5.44, 4.24, 25.29], [-7.91, 2.69, 26.08], [-9.69, 2.59, 25.69], [-4.76, 6.02, 26.3], [-8.03, 5.81, 25.75], [-8.31, 1.1, 52.81], [-5.17, 0.26, 52.62], [-0.43, 5.54, 52.67], [-1.29, 3.58, 51.11], [-6.34, 2.19, 51.21], [-8.48, 3.64, 50.95], [-3.57, 2.31, 50.95], [-0.67, 1.14, 50.6], [-5.52, 4.65, 50.88], [-2.68, 5.58, 50.12], [-7.52, 0.11, 49.94], [-9.76, 5.62, 49.58], [-4.83, 0.16, 49.61], [-5.99, 2.36, 48.49], [-1.09, 3.48, 48.44], [-3.13, 1.19, 47.93], [-8.07, 4.57, 47.9], [-0.26, 0.14, 47.36], [-5.2, 5.66, 47.36], [-6.43, 3.54, 46.16], [-1.49, 2.23, 46.16], [-3.71, 3.56, 45.74], [-8.65, 2.25, 45.73], [-5.69, 1.19, 45.34], [-0.75, 4.58, 45.34], [-7.68, 5.61, 44.92], [-2.73, 0.13, 44.94], [-4.96, 5.63, 44.51], [-0.04, 0.15, 44.51], [-1.26, 2.25, 43.31], [-6.19, 3.5, 43.31], [-8.25, 1.2, 42.75], [-3.32, 4.59, 42.75], [-5.38, 0.14, 42.2], [-0.45, 5.66, 42.19], [-1.68, 3.54, 41.0], [-6.61, 2.23, 40.99], [-8.84, 3.56, 40.57], [-3.9, 2.25, 40.56], [-0.94, 1.19, 40.17], [-5.87, 4.58, 40.17], [-2.93, 5.61, 39.76], [-7.85, 0.13, 39.78], [-0.21, 5.63, 39.34], [-5.16, 0.15, 39.34], [-6.38, 2.25, 38.14], [-1.45, 3.5, 38.15], [-3.51, 1.2, 37.59], [-8.44, 4.59, 37.59], [-0.64, 0.14, 37.03], [-5.57, 5.66, 37.02], [-6.8, 3.54, 35.83], [-1.86, 2.23, 35.83], [-4.09, 3.56, 35.41], [-9.03, 2.25, 35.4], [-6.06, 1.19, 35.0], [-1.13, 4.58, 35.0], [-8.05, 5.61, 34.59], [-3.11, 0.13, 34.61], [-5.33, 5.63, 34.17], [-0.41, 0.15, 34.17], [-1.64, 2.21, 32.88], [-6.52, 3.54, 33.02], [-8.58, 1.29, 32.58], [-3.66, 4.55, 32.38], [-5.69, 0.1, 31.9], [-0.8, 5.68, 31.84], [-2.01, 3.52, 30.6], [-6.89, 2.22, 30.79], [-9.1, 3.54, 30.24], [-4.13, 2.04, 30.09], [-1.21, 1.24, 29.42], [-5.94, 4.46, 29.91], [-3.19, 5.83, 29.27], [-8.31, 0.28, 29.87], [-0.43, 5.58, 29.06], [-5.61, 0.04, 29.06], [-6.74, 2.18, 27.97], [-1.87, 3.67, 27.83], [-7.72, 5.42, 27.81]], "relaxed_positions_A": [[-0.44, 4.73, 7.83], [-2.42, 4.68, 7.67], [-2.27, 1.22, 8.15], [-0.53, 1.12, 7.79], [-3.0, 6.41, 8.61], [-4.9, 6.36, 8.64], [-0.01, 2.88, 8.66], [-2.77, 2.9, 8.77], [-0.33, 6.38, 10.6], [-2.48, 6.29, 10.63], [-2.37, 2.87, 10.68], [-0.5, 2.75, 10.69], [-2.96, 1.3, 11.5], [-4.86, 1.21, 11.57], [-0.01, 4.52, 11.61], [-2.78, 4.48, 11.65], [-0.31, 1.23, 13.47], [-2.47, 1.18, 13.49], [-2.38, 4.5, 13.54], [-0.5, 4.39, 13.6], [-2.96, 2.95, 14.41], [-4.84, 2.85, 14.46], [-0.0, 6.16, 14.51], [-2.77, 6.12, 14.53], [-0.31, 2.85, 16.37], [-2.47, 2.81, 16.39], [-2.38, 6.12, 16.43], [-0.5, 6.02, 16.49], [-2.96, 4.58, 17.3], [-4.84, 4.47, 17.36], [-0.0, 1.0, 17.41], [-2.77, 0.96, 17.43], [-0.31, 4.48, 19.26], [-2.47, 4.44, 19.29], [-2.38, 0.96, 19.33], [-0.5, 0.86, 19.39], [-2.96, 6.2, 20.2], [-4.84, 6.1, 20.26], [-0.0, 2.63, 20.3], [-2.77, 2.59, 20.33], [-0.32, 6.11, 22.15], [-2.49, 6.06, 22.2], [-2.38, 2.59, 22.2], [-0.49, 2.51, 22.28], [-2.95, 1.06, 23.08], [-4.82, 0.94, 23.13], [-9.84, 4.29, 23.17], [-2.86, 4.18, 23.15], [-0.38, 0.98, 25.02], [-2.51, 1.01, 25.1], [-2.45, 4.25, 25.0], [-0.58, 4.12, 25.11], [-2.98, 2.81, 26.14], [-4.81, 2.56, 25.98], [-0.3, 5.92, 26.15], [-2.77, 5.89, 25.81], [-5.37, 4.73, 7.83], [-7.35, 4.68, 7.67], [-7.2, 1.22, 8.15], [-5.46, 1.12, 7.79], [-7.93, 6.41, 8.61], [-9.83, 6.36, 8.64], [-4.94, 2.88, 8.66], [-7.7, 2.9, 8.77], [-5.26, 6.38, 10.6], [-7.41, 6.29, 10.63], [-7.3, 2.87, 10.68], [-5.43, 2.75, 10.69], [-7.9, 1.3, 11.5], [-9.79, 1.21, 11.57], [-4.94, 4.52, 11.61], [-7.71, 4.48, 11.65], [-5.24, 1.23, 13.47], [-7.4, 1.18, 13.49], [-7.31, 4.5, 13.54], [-5.43, 4.39, 13.6], [-7.9, 2.95, 14.41], [-9.78, 2.85, 14.46], [-4.94, 6.16, 14.51], [-7.71, 6.12, 14.53], [-5.24, 2.85, 16.37], [-7.4, 2.81, 16.39], [-7.31, 6.12, 16.43], [-5.43, 6.02, 16.49], [-7.9, 4.58, 17.3], [-9.78, 4.47, 17.36], [-4.94, 1.0, 17.41], [-7.71, 0.96, 17.43], [-5.24, 4.48, 19.26], [-7.4, 4.44, 19.29], [-7.31, 0.96, 19.33], [-5.43, 0.86, 19.39], [-7.9, 6.2, 20.2], [-9.78, 6.1, 20.26], [-4.94, 2.63, 20.3], [-7.71, 2.59, 20.33], [-5.25, 6.1, 22.16], [-7.41, 6.08, 22.19], [-7.3, 2.57, 22.21], [-5.43, 2.5, 22.29], [-7.9, 1.05, 23.13], [-9.79, 0.95, 23.14], [-4.99, 4.27, 23.23], [-7.68, 4.18, 23.18], [-5.19, 0.94, 25.03], [-7.39, 0.88, 25.11], [-7.33, 4.21, 25.08], [-5.45, 4.19, 25.29], [-7.94, 2.7, 26.09], [-9.73, 2.59, 25.76], [-4.78, 5.99, 26.25], [-8.02, 5.81, 25.73], [-8.28, 1.18, 52.82], [-5.15, 0.34, 52.64], [-0.4, 5.62, 52.69], [-1.26, 3.66, 51.13], [-6.31, 2.26, 51.22], [-8.46, 3.72, 50.97], [-3.55, 2.38, 50.97], [-0.64, 1.22, 50.62], [-5.5, 4.73, 50.9], [-2.65, 5.66, 50.14], [-7.5, 0.19, 49.96], [-9.73, 5.7, 49.59], [-4.8, 0.24, 49.63], [-5.96, 2.44, 48.51], [-1.06, 3.56, 48.45], [-3.11, 1.27, 47.95], [-8.04, 4.65, 47.92], [-0.23, 0.22, 47.38], [-5.17, 5.74, 47.37], [-6.4, 3.62, 46.18], [-1.46, 2.31, 46.18], [-3.69, 3.64, 45.75], [-8.62, 2.33, 45.75], [-5.66, 1.27, 45.35], [-0.73, 4.66, 45.35], [-7.65, 5.69, 44.94], [-2.71, 0.21, 44.96], [-4.93, 5.71, 44.52], [-0.01, 0.23, 44.52], [-1.23, 2.33, 43.32], [-6.17, 3.58, 43.33], [-8.23, 1.27, 42.77], [-3.29, 4.67, 42.77], [-5.36, 0.22, 42.21], [-0.43, 5.74, 42.2], [-1.66, 3.62, 41.01], [-6.58, 2.31, 41.01], [-8.81, 3.64, 40.59], [-3.88, 2.33, 40.58], [-0.91, 1.27, 40.19], [-5.85, 4.66, 40.19], [-2.9, 5.69, 39.77], [-7.83, 0.21, 39.79], [-0.19, 5.71, 39.36], [-5.13, 0.23, 39.36], [-6.35, 2.33, 38.16], [-1.42, 3.58, 38.16], [-3.48, 1.27, 37.6], [-8.41, 4.67, 37.6], [-0.61, 0.22, 37.05], [-5.55, 5.74, 37.04], [-6.78, 3.62, 35.85], [-1.83, 2.31, 35.84], [-4.06, 3.64, 35.42], [-9.0, 2.33, 35.41], [-6.04, 1.27, 35.02], [-1.1, 4.66, 35.02], [-8.02, 5.69, 34.61], [-3.08, 0.21, 34.63], [-5.31, 5.71, 34.19], [-0.38, 0.23, 34.19], [-1.62, 2.3, 32.93], [-6.49, 3.61, 33.03], [-8.57, 1.39, 32.59], [-3.63, 4.66, 32.41], [-5.72, 0.2, 31.9], [-0.82, 5.76, 31.84], [-2.04, 3.6, 30.61], [-6.9, 2.32, 30.76], [-9.15, 3.61, 30.22], [-4.17, 2.12, 30.13], [-1.27, 1.28, 29.51], [-5.9, 4.56, 29.98], [-3.19, 5.89, 29.27], [-8.34, 0.34, 29.91], [-0.45, 5.65, 29.0], [-5.63, 0.12, 29.0], [-6.81, 2.25, 27.99], [-1.93, 3.66, 27.88], [-7.77, 5.5, 27.83]], "largest_force_eV_per_A": 0.013}, "notes_on_the_results": {"warnings": ["Alone, the slab of RuIn₃ has states deep in its gap, as a face that isn't fully reconstructed does. Its bare levels, the dipole and the work may therefore be far from a real surface's, and so may the line-up where the crystals hardly bond.", "The joined cell has next to no gap in r²SCAN, so the offsets depend on how the states there are filled.", "The joined cell has rearranged, moving an atom of In in RuIn₃ by 1.4 Å, and another search could end elsewhere."]}, "run_times": ["structure search with the learned potential PET-MAD and D3 (192 atoms): 575 s on 16 vCPUs (Intel Xeon).", "r²SCAN+rVV10 potentials and edges of a bulk crystal in our DFT code, 2 runs (8 to 16 atoms): 4 to 7 s each on 16 vCPUs (AMD EPYC).", "HSE06 band edges of a bulk crystal in our DFT code (8 atoms): 5 s on 16 vCPUs (AMD EPYC).", "HSE06 band edges of a bulk crystal in our DFT code (16 atoms): 5 s on 60 vCPUs (AMD EPYC).", "r²SCAN+rVV10 relaxation of a slab in our DFT code, 7 runs (80 to 192 atoms): 59 to 3,077 s each on 16 vCPUs (AMD EPYC, Intel Xeon).", "r²SCAN+rVV10 single point of a slab in our DFT code, 7 runs (80 to 192 atoms): 27 to 622 s each on 16 vCPUs (AMD EPYC, Intel Xeon)."]}